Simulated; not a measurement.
{"series": "Adsorption of the methylchlorosilanes on aminated monoclinic HfO₂(001), with 3.8 bridging NH₂ and 3.8 bridging OH per nm²", "what_changes": "the number of Cl", "about": "These values are gathered from the members' own records, and the series may have further members that aren't given here. A pair of members is compared in the methods that have both. The methods disagree on it if two put it in opposite orders, each by more than any stated margin, and it's otherwise too close to tell if one is within that margin. Signs are counted likewise. A percentage is null where the mean size is within the margin. Agreement between methods doesn't show that they're right.", "quantities": [{"quantity": "adsorption energy, in eV", "methods_and_checks": ["Plane-wave PAW DFT, with one adsorbate in a periodic slab's cell. A learned potential proposed the poses, r²SCAN+rVV10 relaxed the best, and the other functionals took its lowest structure, which they relaxed again on metals and left as it was elsewhere, so another form may be lower in them. Each value is for the lowest structure found in which the adsorbate stays whole, counted from the clean slab and the free adsorbate, and is negative for binding. A member that reacted in every start, or in effect in its lowest structure, is missing. Reactions weren't searched for and no barrier was calculated, so a member with no remark on a lower product may be only metastable too. Members can also differ in their cell, as each one's coverage shows, and unlike surfaces in their slab's thickness and in how fully they're ended."], "members": [{"member": "SiMe4", "note": "0.9 per nm²; no bond to the surface; counted from a metastable form of the clean slab; its class is unchecked against measurements", "r²SCAN+rVV10": -0.5, "rev-vdW-DF2": -0.38, "RPBE-D3": -0.53, "HSE06-D3": -0.62, "ωB97M-V": -0.55}, {"member": "SiMe3Cl", "note": "0.9 per nm²; Cl partly bonded to the surface's Hf at 3.42 Å; counted from a metastable form of the clean slab; the search also met a lower product of a reaction, at -1.07 eV in r²SCAN+rVV10; its class is unchecked against measurements", "r²SCAN+rVV10": -0.54, "rev-vdW-DF2": -0.43, "RPBE-D3": -0.52, "HSE06-D3": -0.66, "ωB97M-V": -0.59}, {"member": "SiCl4", "note": "0.9 per nm²; Si bonded to the surface's O at 1.66 Å, hydrogen-bonded; counted from a metastable form of the clean slab; its class is unchecked against measurements", "r²SCAN+rVV10": -1.37, "rev-vdW-DF2": -1.05, "RPBE-D3": -0.86, "HSE06-D3": -1.6, "ωB97M-V": -1.5}], "agreement": {"margin": 0.05, "all methods": {"on_each_member's_sign": {"agree": 3, "disagree": 0}, "on_each_pair's_order": {"agree": 2, "disagree": 0, "too_close_to_tell": 1}}, "rev-vdW-DF2 against r²SCAN+rVV10": {"on_each_member's_sign": {"agree": 3, "disagree": 0}, "on_each_pair's_order": {"agree": 2, "disagree": 0, "too_close_to_tell": 1}, "mean_difference": 0.183, "mean_absolute_difference_as_percent_of_the_mean_size": 22.8, "mean_absolute_difference_in_changes_between_members_as_percent_of_their_mean_size": 24.1}, "RPBE-D3 against r²SCAN+rVV10": {"on_each_member's_sign": {"agree": 3, "disagree": 0}, "on_each_pair's_order": {"agree": 2, "disagree": 0, "too_close_to_tell": 1}, "mean_difference": 0.167, "mean_absolute_difference_as_percent_of_the_mean_size": 23.2, "mean_absolute_difference_in_changes_between_members_as_percent_of_their_mean_size": 62.1}, "HSE06-D3 against r²SCAN+rVV10": {"on_each_member's_sign": {"agree": 3, "disagree": 0}, "on_each_pair's_order": {"agree": 2, "disagree": 0, "too_close_to_tell": 1}, "mean_difference": -0.157, "mean_absolute_difference_as_percent_of_the_mean_size": 19.5, "mean_absolute_difference_in_changes_between_members_as_percent_of_their_mean_size": 12.6}, "ωB97M-V against r²SCAN+rVV10": {"on_each_member's_sign": {"agree": 3, "disagree": 0}, "on_each_pair's_order": {"agree": 2, "disagree": 0, "too_close_to_tell": 1}, "mean_difference": -0.0767, "mean_absolute_difference_as_percent_of_the_mean_size": 9.5, "mean_absolute_difference_in_changes_between_members_as_percent_of_their_mean_size": 9.2}}}]}